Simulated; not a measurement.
{"reaction": "RhH2F4 + H2 → RhH3F3 + HF", "what": "Hydrogenolysis in the gas: one H of H2 takes the place of F on Rh, and that leaves with the other.", "about": "One reaction of two uncharged molecules in the gas. The first is a precursor for atomic layer or chemical vapour deposition, a fragment of one or the product of its earlier exchanges, and the other a co-reactant, etchant, by-product or radical that it may meet. Such reactions run where doses overlap, and are only analogues of those on a surface. The reaction was listed by rule, so the same pair may react faster in another way, and its molecules may never have been made. Each is taken as a monomer, though some, such as BH3 and many of Al's, dimerise. Formulas show which atoms are joined, and no multiple bonds.", "method": {"program": "PySCF 2.15.1, in Gaussian basis sets with density fitting. Elements beyond Kr have scalar-relativistic core potentials, and lighter ones no relativity.", "search": "The learned potential OrbMol-v2 searched each molecule's shapes, conformers and spins. It sought the path from random guesses with the bonds half made, and by drawing the free molecules together, and followed each saddle down on both sides. Isomers of one complex are taken to interconvert freely.", "structures": "The lowest few forms of each molecule and the lowest path's saddles were relaxed in ωB97X-D3(BJ), in def2-TZVP with def2-SVP on C and H. So were that path's intermediates, and the reactants' complex and the deepest one where the potential binds them by over 34 kJ/mol, in one whole spin. That functional also gave the harmonic vibrations (by finite differences), the dipoles, the Mayer bond orders and the Hirshfeld charges, whose free atoms are spherical, spin-restricted Hartree–Fock ones.", "energies": "Single points on those structures in def2-TZVPD, with no counterpoise correction. ωB97M-V is the main method, and each molecule has the spin that is lowest in it. Open shells are unrestricted, and so is a singlet saddle, pair's complex or molecule with a partly filled d shell, where ωB97X-D3(BJ) finds that lower. Those states were tested for stability only in that functional, from which the others start. The d⁰ molecules of Cr, Ru and Os were tested too, unless a doubt says otherwise, but are taken as open shells only where all four functionals prefer that by 8 kJ/mol or more, since exact exchange favours it. Other singlet molecules are restricted and untested. r²SCAN has no exact exchange, and usually puts barriers too low. Spin–orbit coupling is left out, but for the levels of free O, OH and halogen atoms, which are from separate first-order PBE0 runs in our DFT code.", "CCSD(T)": "On restricted Hartree–Fock orbitals with a frozen core, in def2-TZVPP, plus MP2's change on going to def2-QZVPP. It isn't extrapolated to a complete basis. Transition metals' outer s and p shells, and the d shells of Ga to Br and In to I, are correlated in these valence bases with no counterpoise correction, which overbinds their saddles and complexes (by up to 26 kJ/mol, or 39%, in a few tests in MP2).", "thermal_terms": "Ideal gases at 1 bar, of rigid rotors with unscaled harmonic vibrations, each in one conformer. The entropy of modes under about 100 cm⁻¹ is damped by Grimme's formula. All the methods share these terms."}, "known_errors": ["Against measurements on small molecules, ωB97M-V missed three of our five marks. Its reaction enthalpies are off by 7 kJ/mol on average (8%) in 27 cases with no transition metal, which passed, and by 20 (24%) in 14 with one, which missed. Its 16 rates of abstraction are off threefold on average, which passed. Its 12 other rates are off twentyfold, and their changes between like cases by 106%, which missed. The worst are its only two of transition metals: Ti(NMe2)4 with NH3 is ten million times too slow, for no known reason, and Fe(CO)4 with H2, which changes spin, 20,000 times too fast. Its 20 activation energies are off by 7 kJ/mol (42%), which missed. In that order CCSD(T), which lacks that Ti case, is off by 6%, 16%, elevenfold, eightfold and 21%. Four more cases have no calculated rate. Nearly all the rates are of silanes and germanes, and none is of Mo, W, Ru, Rh or Ir, nor of an exchange between centres, a silylation, an addition to an oxo or a transfer of O.", "In 47 random cases with a rate, most of them small, a separate search from other random starts gave one over ten times higher in 1 (2%), by 300,000 times, and over ten times lower in 2.", "DFT refines only the potential's lowest saddle for a stage, unless that fails. "], "caution": "Some of these results are doubtful; see the notes after them.", "molecules": {"RhH2F4": {"spin": "quartet", "reacting_bonds": ["Rh–F 1.81 Å, order 0.91"], "charges_e": ["Rh +0.77"], "dipole_D": 0.02, "symmetry_number": 4}, "H2": {"spin": "singlet", "reacting_bonds": ["H–H 0.76 Å, order 1.00"], "dipole_D": 0.0, "symmetry_number": 2}, "RhH3F3": {"spin": "quartet", "reacting_bonds": ["Rh–H 1.56 Å, order 0.78"], "charges_e": ["Rh +0.69"], "dipole_D": 3.69, "symmetry_number": 3}, "HF": {"spin": "singlet", "reacting_bonds": ["H–F 0.93 Å, order 0.97"], "dipole_D": 1.9, "symmetry_number": 1}}, "reaction_enthalpy_at_298_K_kJ_mol": {"ωB97M-V": -157.7, "PW6B95-D3(BJ)": -137.2, "PBE0-D3(BJ)": -144.7, "r²SCAN-D4": -120.8, "CCSD(T)": -160.8, "range": "40.0 kJ/mol, 28% of their mean size", "signs": "agree"}, "of_which_zero_point_kJ_mol": 17.9, "reaction_entropy_at_298_K_J_mol_K": 28.6, "ωB97M-V_reaction_free_energy_at_1_bar_kJ_mol": {"100 °C": -168.3, "200 °C": -170.6, "300 °C": -172.7, "400 °C": -174.5}, "paths": [{"whole_spin": "quartet", "tries": 240, "path": "None was found, which doesn't show that the reaction is slow."}], "doubts": ["Some of these results are doubtful; see the notes after them."], "notes_on_the_results": {"caution": ["No doublet minimum was found for RhH2F4. In ωB97X-D3(BJ) every such start rearranged, the best to a form at least 426 kJ/mol lower, in which a new F–H bond has formed. So the values below are for a high-lying quartet, and not for what would really be there. No doublet minimum was found for RhH3F3. In ωB97X-D3(BJ) every such start rearranged, the best to a form at least 250 kJ/mol lower, in which a new H–H bond has formed. So the values below are for a high-lying quartet, and not for what the pair would really form."], "doubts": ["In ωB97X-D3(BJ) RhH2F4 has a doublet form at least 426 kJ/mol lower, in which a new F–H bond has formed, so it may not last.", "In ωB97X-D3(BJ) RhH3F3 has a doublet form at least 250 kJ/mol lower, in which a new H–H bond has formed, so it may not last."]}, "run_times": ["search over shapes, conformers and spins, with the learned potential OrbMol-v2, 4 runs (2 to 7 atoms): 12 to 37 s each on 4 vCPUs (AMD EPYC, Intel Xeon).", "ωB97X-D3(BJ) relaxations and vibrations, and single points in four functionals, in PySCF, 2 runs (7 atoms): 1,160 to 3,082 s each on 16 vCPUs (AMD EPYC).", "ωB97X-D3(BJ) relaxations and vibrations, and single points in four functionals, in PySCF, 2 runs (2 atoms): 8 to 10 s each on 4 vCPUs (AMD EPYC).", "search for a reaction's path, with the learned potential OrbMol-v2, 2 runs (9 atoms): 130 to 249 s each on 16 vCPUs (AMD EPYC).", "CCSD(T) in a triple-zeta basis, and MP2 in that and a quadruple-zeta one, in PySCF (7 atoms): 2,745 s on 16 vCPUs (AMD EPYC).", "CCSD(T) in a triple-zeta basis, and MP2 in that and a quadruple-zeta one, in PySCF, 2 runs (2 atoms): 4 s each on 4 vCPUs (AMD EPYC).", "CCSD(T) in a triple-zeta basis, and MP2 in that and a quadruple-zeta one, in PySCF (7 atoms): 2,022 s on 8 vCPUs (AMD EPYC)."]}